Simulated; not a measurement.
{"material": "Fm-3m TiC(100) on F-43m ScAuSn(100)", "family": "metals on semiconductors and insulators", "design": {"substrate": "ScAuSn", "film": "TiC", "fit": 1}, "method": "One abrupt interface between two stoichiometric slabs in vacuum, at 0 K, with the film strained to the substrate. Indices are on the axes of each space group's standard setting. Each crystal was relaxed beforehand in r²SCAN+rVV10 in VASP. The learned potential PET-MAD ranked its faces and endings, and with D3 chose the arrangement, and but for magnetic metals and some other magnets set the film's thinning and inner displacements and each slab's far face, which DFT holds as they are. r²SCAN+rVV10 in our DFT code (PAW, 480 eV, dipole correction) relaxed up to 6 Å on each side of the interface, and the same atoms of each slab alone, for up to three pairs of endings. The values are those of the pair with the highest work of separation less the cost of its two cuts, which is the potential's less what the bare slabs gain in DFT. Band edges are those of the unstrained bulk crystals in HSE06, plus any spin–orbit shift from r²SCAN in VASP, lined up by the atoms' potentials in each slab's middle, and followed to the interface along any field there.", "check_against_measurements": {"summary": "The barriers were compared with published measurements on 249 pairs, whatever face was measured and with a pair's two barriers related by its measured gap, and were 0.45 eV off for electrons and 0.53 for holes (root mean square), with the largest misses on wide gaps. Their differences between two substrates under one metal beat predicting none, though for electrons only narrowly without the gaps of over 5 eV, but those between two metals on one substrate didn't: they were 0.44 eV off against 0.38, though 70% of those measured at 0.2 eV or more had the right sign. The works were compared with those of 62 pairs, mostly from liquid drops on ceramics or glass and then raised by 28% (the median by which the solid metals' calculated surface energies exceed their liquids' measured surface tensions), and were 0.76 J/m² too high on average, most of all on nitrides, SiC and diamond, and their differences were worse than predicting none (1.04 against 0.54 J/m²). The dipole is unchecked. Where two metals' barriers were calculated to differ by 0.65 eV or more, the measured difference was typically a third of that, so a ranking of metals is the calculation's, and may not hold in real contacts. The 25 electron barriers that were calculated at 0.6 eV or less, with 1.5 eV or more for holes, were 0.5 eV too low on average. About a fifth of the library was added after this comparison: most of its magnets, ordered alloys and semimetals, every crystal of over 24 atoms, and those with Pr, Nd or a noble gas. Eleven electron barriers with those metals, seven of them Cr's, were then 0.77 eV off, or 0.43 without Cr on BN, which was 2.2 eV too low. Three more were stopped unfinished.", "properties": {"electron barrier": {"bar": "missed, with an error in a change of substrate of 0.63 eV, against a bar of 0.40 and 1.31 for predicting no change", "least_change_taken_as_resolved": "0.65 eV"}, "hole barrier": {"bar": "missed, with an error in a change of substrate of 0.80 eV, against a bar of 0.40 and 1.71 for predicting no change", "least_change_taken_as_resolved": "0.8 eV"}}, "failed": {"a barrier's change between two metals on one substrate": "an error of 0.44 eV, against a bar of 0.40 and 0.38 for predicting no change", "work of separation": "an error in a change of 1.04 J/m², against a bar of 0.45 and 0.54 for predicting no change"}}, "warnings": ["Nothing tests how far the two crystals would react in time, or whether this interface could be grown. Other faces, endings or oxygen contents can give very different values."], "caution": "Some of these results are doubtful; see the notes after them.", "substrate": {"formula": "ScAuSn", "space_group": "F-43m", "lattice_lengths_A": [6.45, 6.45, 6.45], "face": "(100)", "cells_in_the_ending": 2, "outer_planes_before_relaxing": "Au, Sc₂Sn₂ at 1.6 Å", "on_the_relaxed_bare_face": "each element's outermost atom lies at a depth of 0.0 Å for Au, 1.0 Å for Sn and 1.2 Å for Sc", "hse06_gap_eV": 0.16, "r2scan_rvv10_gap_without_spin_orbit_coupling_eV": 0.22, "spin_orbit_coupling_included": true, "bare_ionisation_energy_eV": 3.97, "bare_electron_affinity_eV": 3.82}, "film": {"formula": "TiC", "space_group": "Fm-3m", "lattice_lengths_A": [4.326, 4.326, 4.326], "face": "(100)", "cells_in_the_ending": 1, "outer_planes_before_relaxing": "TiC, TiC at 2.2 Å", "on_the_relaxed_bare_face": "each element's outermost atom lies at a depth of 0.0 Å for C and 0.1 Å for Ti", "note": "The lattice lengths are the unstrained crystal's, and the bare levels the strained film's.", "bare_work_function_eV": 4.55}, "fit": "9 cells of TiC(100) on 4 of ScAuSn(100), with [01-1] along [01-1], in 83.2 Å² and 192 atoms; the film is strained by −0.6% and −0.6% in the plane and +0.5% along its normal", "values": {"electron_barrier_eV": 0.36, "hole_barrier_eV": -0.21, "work_of_separation_J_per_m2": 1.46, "shortest_distance_across_A": 2.15, "interface_dipole_eV": 0.38}, "standard_errors": {"electron_barrier_eV": 0.21, "hole_barrier_eV": 0.21, "interface_dipole_eV": 0.21}, "definitions": {"electron_barrier_eV": "The substrate's conduction edge less the Fermi level.", "hole_barrier_eV": "The Fermi level less the substrate's valence edge.", "work_of_separation_J_per_m2": "The energy to part the interface into two relaxed slabs, with the film still strained.", "shortest_distance_across_A": "The shortest distance between an atom of the substrate and one of the film.", "interface_dipole_eV": "How far joining raises the film's levels against the substrate's, from where a common vacuum level puts them.", "standard_errors": "Rough allowances for tied endings, a field in a slab, charge in r²SCAN's bands or a semimetal's gap on the k-mesh. They aren't statistical, and leave out the method's own error."}, "search": ["the learned potential PET-MAD, with D3's dispersion, relaxed 32 placings, and has a work of separation of 1.65 J/m² for this one", "ScAuSn(100) is made neutral by a partly filled outer plane, and ends, before relaxing and in 2 cells of its face, in Au, Sc₂Sn₂ at 1.6 Å", "TiC ends, before relaxing and in one cell of its face, in TiC, TiC at 2.2 Å"], "other_endings": [], "bonding": "shortest distance across 2.15 Å (C–Au, the film's atom first); contacts within 1.17 times their covalent radii and 0.7 Å of both atoms' shortest: C–Au 2.4 per nm² at 2.15 Å, C–Sc 4.8 per nm² at 2.31–2.36 Å, Ti–Au 2.4 per nm² at 2.75–2.76 Å, Ti–Sc 2.4 per nm² at 2.87–2.92 Å, Ti–Sn 7.2 per nm² at 3.14–3.24 Å", "structure": {"cell_A": [[0.0, 9.121, 0.0], [-9.121, 0.0, 0.0], [0.0, 0.0, 48.0]], "symbols": "Au Sc Sn Sc Sn Au Au Sc Sn Sc Sn Au Au Sc Sn Sc Sn Au Au Sc Sn Sc Sn Au Au Sc Sn Sc Sn Au Au Sc Sn Sc Sn Au Au Sc Sn Sc Sn Au Au Sc Sn Sc Sn Au Au Sc Sn Sc Sn Au Au Sc Sn Sc Sn Au Au Sc Sn Sc Sn Au Au Sc Sn Sc Sn Au Au Sc Sn Sc Sn Au Au Sc Sn Sc Sn Au Ti C Ti C Ti C Ti C Ti C Ti C Ti C Ti C Ti C Ti C Ti C Ti C Ti C Ti C Ti C Ti C Ti C Ti C Ti C Ti C Ti C Ti C Ti C Ti C Ti C Ti C Ti C Ti C Ti C Ti C Ti C Ti C Ti C Ti C Ti C Ti C Ti C Ti C Ti C Ti C Ti C Ti C Ti C Ti C Ti C Ti C Ti C Ti C Ti C Ti C Ti C Ti C Ti C Ti C", "substrate_atoms": 84, "positions_from_the_learned_potential_A": [[-0.0, 2.28, 6.99], [-4.56, 4.4, 8.24], [-2.46, 2.28, 8.02], [-9.12, 4.72, 8.24], [-6.66, 2.28, 8.02], [-6.84, 4.56, 9.77], [-2.28, 4.56, 9.77], [-6.84, 2.28, 11.36], [-9.12, 4.57, 11.39], [-2.28, 2.28, 11.36], [-9.12, 9.12, 11.39], [0.0, 2.28, 12.97], [0.0, 6.84, 12.97], [-4.56, 4.56, 14.59], [-2.28, 2.28, 14.59], [0.0, 4.56, 14.59], [-6.84, 2.28, 14.59], [-6.84, 4.56, 16.2], [-2.28, 4.56, 16.2], [-6.84, 2.28, 17.81], [-0.0, 4.56, 17.81], [-6.84, 6.84, 17.81], [-4.56, 4.56, 17.81], [0.0, 2.28, 19.42], [-9.12, 6.84, 19.42], [-4.56, 4.56, 21.04], [-2.28, 2.28, 21.04], [0.0, 4.56, 21.04], [-2.28, 6.84, 21.04], [-6.84, 4.56, 22.65], [-2.28, 4.56, 22.65], [-2.3, 6.85, 24.35], [-9.1, 4.59, 24.37], [-2.02, 2.27, 24.13], [-0.02, 9.06, 24.38], [-8.97, 2.27, 26.0], [-0.15, 6.8, 26.17], [-0.93, 0.15, 27.78], [-6.93, 7.24, 27.77], [-8.01, 4.56, 27.82], [-6.36, 2.62, 26.98], [-1.54, 4.66, 28.09], [-4.56, 6.84, 6.99], [-9.12, 8.96, 8.24], [-7.02, 6.84, 8.02], [-4.56, 0.16, 8.24], [-2.1, 6.84, 8.02], [-2.28, 9.12, 9.77], [-6.84, 9.12, 9.77], [-2.28, 6.84, 11.36], [-4.56, 0.0, 11.39], [-6.84, 6.84, 11.36], [-4.56, 4.56, 11.39], [-4.56, 6.84, 12.97], [-4.56, 2.28, 12.97], [0.0, 0.0, 14.59], [-6.84, 6.84, 14.59], [-4.56, 0.0, 14.59], [-2.28, 6.84, 14.59], [-2.28, 0.0, 16.2], [-6.84, 0.0, 16.2], [-2.28, 6.84, 17.81], [-4.56, 9.12, 17.81], [-2.28, 2.28, 17.81], [-0.0, 9.12, 17.81], [-4.56, 6.84, 19.42], [-4.56, 2.28, 19.42], [0.0, 0.0, 21.04], [-6.84, 6.84, 21.04], [-4.56, 0.0, 21.04], [-6.84, 2.28, 21.04], [-2.28, 9.12, 22.65], [-6.84, 0.0, 22.65], [-6.88, 2.28, 24.12], [-4.57, 9.04, 24.21], [-7.0, 6.84, 24.29], [-4.57, 4.71, 24.21], [-4.76, 6.9, 25.92], [-4.38, 2.31, 25.34], [-4.46, 4.58, 27.69], [-2.41, 2.41, 27.1], [-4.5, 0.4, 27.69], [-2.69, 7.06, 27.66], [-7.49, 0.7, 28.21], [-4.45, 4.08, 40.91], [-5.97, 2.56, 41.01], [-5.97, 2.56, 38.81], [-4.45, 4.08, 38.83], [-4.45, 4.08, 36.66], [-5.97, 2.56, 36.67], [-5.97, 2.57, 34.49], [-4.45, 4.08, 34.48], [-4.46, 4.06, 32.31], [-5.96, 2.57, 32.26], [-5.98, 2.58, 30.1], [-4.46, 4.12, 29.97], [-4.45, 7.12, 40.91], [-5.97, 5.6, 41.01], [-5.97, 5.6, 38.81], [-4.45, 7.12, 38.83], [-4.45, 7.12, 36.66], [-5.97, 5.6, 36.67], [-5.97, 5.59, 34.5], [-4.45, 7.12, 34.5], [-4.45, 7.13, 32.38], [-5.98, 5.59, 32.32], [-5.99, 5.63, 30.27], [-4.46, 7.12, 30.16], [-4.45, 1.04, 40.91], [-5.97, 8.64, 41.01], [-5.97, 8.64, 38.81], [-4.45, 1.04, 38.83], [-4.45, 1.04, 36.66], [-5.97, 8.64, 36.67], [-5.97, 8.65, 34.51], [-4.45, 1.05, 34.48], [-4.44, 1.06, 32.31], [-5.96, 8.65, 32.35], [-5.95, 8.62, 30.31], [-4.46, 1.0, 29.98], [-1.41, 4.08, 40.91], [-2.93, 2.56, 41.01], [-2.93, 2.56, 38.81], [-1.41, 4.08, 38.83], [-1.41, 4.08, 36.66], [-2.93, 2.56, 36.67], [-2.94, 2.56, 34.49], [-1.42, 4.08, 34.49], [-1.43, 4.07, 32.34], [-2.94, 2.56, 32.25], [-2.92, 2.54, 30.08], [-1.41, 4.09, 30.19], [-1.41, 7.12, 40.91], [-2.93, 5.6, 41.01], [-2.93, 5.6, 38.81], [-1.41, 7.12, 38.83], [-1.41, 7.12, 36.66], [-2.93, 5.6, 36.67], [-2.94, 5.6, 34.51], [-1.42, 7.12, 34.51], [-1.43, 7.14, 32.4], [-2.94, 5.6, 32.34], [-2.95, 5.65, 30.3], [-1.4, 7.14, 30.18], [-1.41, 1.04, 40.91], [-2.93, 8.64, 41.01], [-2.93, 8.64, 38.81], [-1.41, 1.04, 38.83], [-1.41, 1.04, 36.66], [-2.93, 8.64, 36.67], [-2.94, 8.66, 34.51], [-1.42, 1.05, 34.49], [-1.43, 1.05, 32.34], [-2.94, 8.65, 32.34], [-2.91, 8.62, 30.27], [-1.38, 1.0, 30.04], [-7.49, 4.08, 40.91], [-9.01, 2.56, 41.01], [-9.01, 2.56, 38.81], [-7.49, 4.08, 38.83], [-7.49, 4.08, 36.66], [-9.01, 2.56, 36.67], [-9.02, 2.57, 34.5], [-7.49, 4.08, 34.48], [-7.49, 4.08, 32.34], [-9.02, 2.57, 32.31], [-9.02, 2.55, 30.25], [-7.54, 4.11, 30.02], [-7.49, 7.12, 40.91], [-9.01, 5.6, 41.01], [-9.01, 5.6, 38.81], [-7.49, 7.12, 38.83], [-7.49, 7.12, 36.66], [-9.01, 5.6, 36.67], [-9.01, 5.6, 34.51], [-7.49, 7.12, 34.5], [-7.48, 7.12, 32.4], [-9.02, 5.6, 32.36], [-9.04, 5.65, 30.35], [-7.49, 7.12, 30.15], [-7.49, 1.04, 40.91], [-9.01, 8.64, 41.01], [-9.01, 8.64, 38.81], [-7.49, 1.04, 38.83], [-7.49, 1.04, 36.66], [-9.01, 8.64, 36.67], [-9.01, 8.65, 34.52], [-7.49, 1.05, 34.5], [-7.48, 1.06, 32.36], [-9.01, 8.64, 32.38], [-9.0, 8.61, 30.38], [-7.5, 1.05, 30.28]], "relaxed_positions_A": [[-0.0, 2.28, 6.99], [-4.56, 4.4, 8.24], [-2.46, 2.28, 8.02], [-9.12, 4.72, 8.24], [-6.66, 2.28, 8.02], [-6.84, 4.56, 9.77], [-2.28, 4.56, 9.77], [-6.84, 2.28, 11.36], [-9.12, 4.57, 11.39], [-2.28, 2.28, 11.36], [-9.12, 9.12, 11.39], [0.0, 2.28, 12.97], [0.0, 6.84, 12.97], [-4.56, 4.56, 14.59], [-2.28, 2.28, 14.59], [0.0, 4.56, 14.59], [-6.84, 2.28, 14.59], [-6.84, 4.56, 16.2], [-2.28, 4.56, 16.2], [-6.84, 2.28, 17.81], [0.0, 4.56, 17.81], [-6.84, 6.84, 17.81], [-4.56, 4.56, 17.81], [0.0, 2.28, 19.42], [-9.12, 6.84, 19.42], [-4.56, 4.56, 21.04], [-2.28, 2.28, 21.04], [0.0, 4.56, 21.04], [-2.28, 6.84, 21.04], [-6.84, 4.56, 22.65], [-2.28, 4.56, 22.65], [-2.22, 6.86, 24.33], [-9.1, 4.62, 24.38], [-2.11, 2.28, 24.17], [-0.01, 9.1, 24.38], [-9.05, 2.3, 26.04], [-0.02, 6.86, 26.17], [-0.97, 0.26, 27.96], [-6.68, 7.1, 27.62], [-8.1, 4.59, 27.95], [-6.48, 2.57, 27.1], [-1.63, 4.58, 28.28], [-4.56, 6.84, 6.99], [-9.12, 8.96, 8.24], [-7.02, 6.84, 8.02], [-4.56, 0.16, 8.24], [-2.1, 6.84, 8.02], [-2.28, 9.12, 9.77], [-6.84, 9.12, 9.77], [-2.28, 6.84, 11.36], [-4.56, 0.0, 11.39], [-6.84, 6.84, 11.36], [-4.56, 4.56, 11.39], [-4.56, 6.84, 12.97], [-4.56, 2.28, 12.97], [0.0, 0.0, 14.59], [-6.84, 6.84, 14.59], [-4.56, 0.0, 14.59], [-2.28, 6.84, 14.59], [-2.28, 0.0, 16.2], [-6.84, 0.0, 16.2], [-2.28, 6.84, 17.81], [-4.56, 9.12, 17.81], [-2.28, 2.28, 17.81], [0.0, 9.12, 17.81], [-4.56, 6.84, 19.42], [-4.56, 2.28, 19.42], [0.0, 0.0, 21.04], [-6.84, 6.84, 21.04], [-4.56, 0.0, 21.04], [-6.84, 2.28, 21.04], [-2.28, 9.12, 22.65], [-6.84, 0.0, 22.65], [-6.91, 2.28, 24.17], [-4.56, 9.07, 24.21], [-6.93, 6.85, 24.32], [-4.55, 4.69, 24.22], [-4.6, 6.9, 25.86], [-4.49, 2.31, 25.44], [-4.57, 4.61, 27.82], [-2.5, 2.42, 27.14], [-4.49, 0.32, 27.82], [-2.53, 7.0, 27.58], [-7.44, 0.49, 28.29], [-4.52, 4.05, 41.06], [-6.04, 2.53, 41.16], [-6.04, 2.53, 38.96], [-4.52, 4.05, 38.98], [-4.52, 4.05, 36.81], [-6.04, 2.53, 36.82], [-6.04, 2.53, 34.65], [-4.52, 4.04, 34.62], [-4.53, 4.03, 32.47], [-6.03, 2.54, 32.39], [-6.05, 2.54, 30.25], [-4.53, 4.08, 30.09], [-4.52, 7.09, 41.06], [-6.04, 5.57, 41.16], [-6.04, 5.57, 38.96], [-4.52, 7.09, 38.98], [-4.52, 7.09, 36.81], [-6.04, 5.57, 36.82], [-6.04, 5.56, 34.66], [-4.52, 7.09, 34.64], [-4.52, 7.09, 32.53], [-6.04, 5.56, 32.46], [-6.08, 5.6, 30.37], [-4.53, 7.09, 30.27], [-4.52, 1.01, 41.06], [-6.04, 8.61, 41.16], [-6.04, 8.61, 38.96], [-4.52, 1.01, 38.98], [-4.52, 1.01, 36.81], [-6.04, 8.61, 36.82], [-6.04, 8.62, 34.66], [-4.52, 1.01, 34.62], [-4.51, 1.02, 32.47], [-6.03, 8.61, 32.48], [-6.04, 8.57, 30.43], [-4.52, 0.96, 30.09], [-1.48, 4.05, 41.06], [-3.0, 2.53, 41.16], [-3.0, 2.53, 38.96], [-1.48, 4.05, 38.98], [-1.48, 4.05, 36.81], [-3.0, 2.53, 36.82], [-3.01, 2.53, 34.65], [-1.49, 4.04, 34.64], [-1.5, 4.03, 32.49], [-3.01, 2.51, 32.39], [-3.0, 2.49, 30.24], [-1.47, 4.05, 30.35], [-1.48, 7.09, 41.06], [-3.0, 5.57, 41.16], [-3.0, 5.57, 38.96], [-1.48, 7.09, 38.98], [-1.48, 7.09, 36.81], [-3.0, 5.57, 36.82], [-3.01, 5.56, 34.66], [-1.49, 7.09, 34.65], [-1.5, 7.09, 32.56], [-3.02, 5.56, 32.48], [-3.02, 5.61, 30.43], [-1.46, 7.1, 30.35], [-1.48, 1.01, 41.06], [-3.0, 8.61, 41.16], [-3.0, 8.61, 38.96], [-1.48, 1.01, 38.98], [-1.48, 1.01, 36.81], [-3.0, 8.61, 36.82], [-3.01, 8.61, 34.66], [-1.48, 1.01, 34.63], [-1.49, 1.01, 32.51], [-3.0, 8.61, 32.47], [-2.98, 8.56, 30.38], [-1.44, 0.96, 30.15], [-7.56, 4.05, 41.06], [-9.08, 2.53, 41.16], [-9.08, 2.53, 38.96], [-7.56, 4.05, 38.98], [-7.56, 4.05, 36.81], [-9.08, 2.53, 36.82], [-9.08, 2.53, 34.65], [-7.56, 4.04, 34.63], [-7.55, 4.04, 32.5], [-9.09, 2.53, 32.45], [-9.09, 2.52, 30.37], [-7.61, 4.08, 30.14], [-7.56, 7.09, 41.06], [-9.08, 5.57, 41.16], [-9.08, 5.57, 38.96], [-7.56, 7.09, 38.98], [-7.56, 7.09, 36.81], [-9.08, 5.57, 36.82], [-9.09, 5.56, 34.67], [-7.56, 7.09, 34.66], [-7.55, 7.08, 32.56], [-9.09, 5.56, 32.51], [-9.1, 5.61, 30.5], [-7.58, 7.08, 30.35], [-7.56, 1.01, 41.06], [-9.08, 8.61, 41.16], [-9.08, 8.61, 38.96], [-7.56, 1.01, 38.98], [-7.56, 1.01, 36.81], [-9.08, 8.61, 36.82], [-9.08, 8.61, 34.67], [-7.56, 1.01, 34.64], [-7.55, 1.02, 32.5], [-9.08, 8.61, 32.52], [-9.06, 8.57, 30.52], [-7.58, 1.0, 30.37]], "largest_force_eV_per_A": 0.053}, "notes_on_the_results": {"known_limit": "Against measurements of liquid metals on crystals with a gap, this method's works of separation did worse than predicting no change. They are those of ideal, clean faces, and can be many times the measured ones, above all on diamond, SiC and nitrides. Our DFT code often warns that a k-mesh, which is shifted off Γ, lacks the crystal's symmetry. For 107 bulk crystals with that warning, the HSE06 gaps were within 0.1 eV of VASP's. Its effect on the slabs is untested. ", "warnings": ["ScAuSn's bare levels, and so the dipole, are those of its partly filled plane, and may be far from a real surface's. So may the line-up, where the crystals hardly bond.", "The Fermi level has reached r²SCAN's own valence band, whose carriers hold it back, so the barriers are less sure. The edges are read just behind the relaxed atoms.", "A negative barrier's size isn't reliable, since the edges were corrected after the charge had settled, and the k-mesh misses the band's extremum. It means that there is little or no barrier, and that the other is about the gap."]}, "run_times": ["structure search with the learned potential PET-MAD and D3 (192 atoms): 262 s on 16 vCPUs (AMD EPYC).", "r²SCAN+rVV10 potentials and edges of a bulk crystal in our DFT code (3 atoms): 4 s on 16 vCPUs (AMD EPYC).", "HSE06 band edges of a bulk crystal in our DFT code (3 atoms): 10 s on 16 vCPUs (AMD EPYC).", "r²SCAN+rVV10 relaxation of a slab in our DFT code, 3 runs (84 to 192 atoms): 54 to 1,271 s each on 16 vCPUs (AMD EPYC).", "r²SCAN+rVV10 single point of a slab in our DFT code (192 atoms): 637 s on 60 vCPUs (Intel Xeon).", "r²SCAN+rVV10 single point of a slab in our DFT code, 2 runs (84 to 108 atoms): 83 to 173 s each on 16 vCPUs (AMD EPYC, Intel Xeon)."]}